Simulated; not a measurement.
{"property": "local vibrational modes of a defect", "host": "hexagonal La₂O₃", "formula": "La2O3", "defect": "Al on a site of La paired with a vacancy of O", "symbol": "Al_La–v_O", "charge": "+2", "space_group_of_the_host": "P-3m1", "series": ["Local modes of Al on a site of La paired with another defect, in hexagonal La₂O₃", "Local modes of Al_La–v_O in hexagonal La₂O₃, by charge", "Local modes of Al_La–v_O(+2) across hosts"], "method": "Every value is calculated by DFT, and not measured, in the plane-wave PAW program VASP 6.6.1, and is in the meta-GGA r²SCAN unless it's under another method's name. The cell has 70 sites, on the lattice of r²SCAN in our DFT code, with one mean-value k-point, a cutoff of 500 eV and the PAW files Al, La_GW and O_GW_new. Its charge has a uniform background, and its forces no correction for that. Each run began with a rough one in PBEsol, from neutral atoms, whose mismatch in charge can set off a BRMIX warning there. The form and spin that it starts from were the lowest at this charge in HSE06, in a search of many sites, shapes and spins in our DFT code, on an earlier build, in which this charge is stable for some Fermi levels. That leaves out states whose carrier spreads into the host's bands. Such a search misses a lower form in about 4% of cases. r²SCAN relaxed that start, and moved the light atom (Al#1) by ±0.02 Å along three axes. The other force constants began as the perfect supercell's in r²SCAN, with guessed springs for new bonds. Those that a local mode needs were then calculated, by further moves along it, until at least 95% of it lay along calculated moves. That analysis is by our own code. To compare methods, the screened hybrid HSE06 and the GGAs PBEsol and RPBE were each set to relax the defect in that cell, and to move it there along the highest of those modes, up to three (only the highest of a degenerate set), allowing for a small change in their shape. All keep that one lattice. Each method's own would change its values. There is no dispersion term, spin–orbit coupling, temperature or zero-point expansion of the lattice.", "lab_check": "For modes of heavier atoms, r²SCAN passed a check against 45 measured lines in semiconductors, with none in an oxide. It found no mode for one. Its harmonic values of the rest were 2.0% off on average and 9% at worst, and its changes between defects in one host were 8% off, with the right sign in 269 of the 270 that were over 3%. HSE06 was about 2% off, and PBEsol and RPBE 3 to 4% too low. Over both H and heavier atoms, 45 isotope shifts were 4.6% off. Most of the measured lines were read in abstracts, reviews and tables, and no mode in a gap of the host's bands was among them.", "known_error": "In 95 defects in oxides, nitrides and other crystals with wide gaps, a cell of about twice this size changed local modes by 0.5% on average and 2.6% at most, but for one that relaxed otherwise. A 2×2×2 k-mesh changed those of about 120 defects by 0.2% on average and 3% at most. Harder PAW files at 950 eV changed 115 defects' modes by 0.5% on average and 7% at most. Moving every atom changed three defects' by at most 0.2%. A mode near a band's edge can count as local in one cell and not in another, and one can be missed if it's weakly localised, above all in a gap, or if it lies mostly on a displaced neighbour. Under 1,000 cm⁻¹ HSE06's values, which come from its forces, are now and then rough. ", "definitions": "A local mode here lies outside the perfect crystal's phonon bands (over 1% above their top, or in a gap and 2.5% clear of them), and has at least 30% of its kinetic energy on the light atoms and their neighbours. The defect's other atoms may have modes of their own, which are given apart, and only where they were calculated and lie over 2% above the bands. The point group is that of the atoms within about 3 Å of the defect, to 0.05 Å. Modes that it makes degenerate are given as one, at their mean, since the cell's shape and its k-points can split them, and can lower the point group too. Wavenumbers are harmonic unless they're called anharmonic, and are for each element's commonest isotope. Whether a mode shows in infrared absorption or Raman scattering isn't calculated. A light atom's force constants and own wavenumbers are with every other atom held, along its three principal axes, and aren't lines of a spectrum. Its quartiles are those of the wavenumbers among which its kinetic energy along that axis is shared once all atoms move. Inside the host's bands these are rough, since they rest mostly on the perfect crystal's force constants, and are no sharp lines. A small v is a vacancy.", "notes": ["HSE06 gave no result. Its relaxation stopped with forces of 0.06 eV/Å."], "structure_in_r²SCAN": {"shape": "One O lies between the sites, with 4 La at 2.34 to 2.59 Å and 2 O at 2.91 to 3.01 Å. One O lies between the sites, with 1 Al at 1.80 Å, 3 La at 2.45 to 2.75 Å and 4 O at 2.92 to 3.13 Å. One Al lies 0.49 Å from a 7-fold site of La, with 4 O at 1.80 to 1.82 Å. A 6-fold site of O is empty, 2.37 Å from the O, 2.29 Å from the O and 2.90 Å from the Al. A 4-fold site of O is empty, 1.02 Å from the O, 5.40 Å from the O and 5.62 Å from the Al. A 4-fold site of O is empty, 5.47 Å from the O, 1.02 Å from the O and 2.21 Å from the Al. Of the host's other atoms, these have drawn together: La–O from 3.68 to 2.92 Å.", "point_group": "C1", "atoms_Å": {"Al#1": "0.000 0.000 0.000", "O#2": "0.062 -1.679 0.655", "O#3": "0.043 -0.118 -1.807", "O#4": "1.517 0.900 0.422", "O#5": "-1.579 0.907 0.031", "O#6": "3.616 -0.034 3.141"}, "largest_force_left_eV/Å": 0.006}, "electrons_in_r²SCAN": {"net_spin_μB": 0, "least_gap_within_one_spin_at_the_k_point_eV": 4.08, "energies_of_other_net_spins_above_it_unrelaxed_eV": {"2 μB": 4.16}}, "top_of_the_host's_phonon_bands_in_r²SCAN": "552 cm⁻¹, from the force constants of a perfect cell of 120 sites. Those lack the long-range field of the longest longitudinal optical waves, which may lie higher, or in a gap. Without that field a gap among the optical bands can also close, and a mode in it then isn't listed.", "local_modes": [{"r²SCAN_wavenumber_cm⁻¹": 664, "degeneracy": 1, "lies": "20% above the host's phonon bands", "shares_of_its_kinetic_energy": {"O#3": 0.42, "Al#1": 0.28, "O#5": 0.22}, "moves_for_a_longest_of_1": {"Al#1": "0.23 -0.31 0.49", "O#2": "-0.02 0.19 -0.10", "O#3": "0.11 -0.15 -0.98", "O#4": "0.13 0.11 0.01", "O#5": "-0.61 0.37 0.09"}, "changes_of_bonds_with_those_moves": {"Al#1–O#2": -0.69, "Al#1–O#3": 1.46, "Al#1–O#5": 1.06}, "direction_of_Al#1's_move": "38° from the c axis", "by_method_cm⁻¹": {"r²SCAN": 664, "PBEsol": 638, "RPBE": 642}, "methods'_range_as_%_of_their_mean": 3.9}, {"r²SCAN_wavenumber_cm⁻¹": 651, "degeneracy": 1, "lies": "18% above the host's phonon bands", "motion": "It mainly stretches O#2–Al#1.", "shares_of_its_kinetic_energy": {"O#2": 0.54, "Al#1": 0.23, "O#3": 0.13}, "moves_for_a_longest_of_1": {"Al#1": "-0.04 0.50 -0.04", "O#2": "0.08 -0.93 0.35", "O#3": "0.05 -0.11 -0.47", "O#4": "0.13 0.03 0.05", "O#5": "-0.13 0.01 0.04"}, "changes_of_bonds_with_those_moves": {"Al#1–O#2": 1.48, "Al#1–O#3": 0.47, "Al#1–O#5": -0.17}, "direction_of_Al#1's_move": "85° from the c axis", "isotopes_in_r²SCAN": [{"change": "¹⁸O in place of ¹⁶O at O#2", "wavenumber_cm⁻¹": 632, "shift_cm⁻¹": -19.0}], "by_method_cm⁻¹": {"r²SCAN": 651, "PBEsol": 623, "RPBE": 634}, "methods'_range_as_%_of_their_mean": 4.5}, {"r²SCAN_wavenumber_cm⁻¹": 635, "degeneracy": 1, "lies": "15% above the host's phonon bands", "motion": "It mainly stretches O#4–Al#1.", "shares_of_its_kinetic_energy": {"O#4": 0.48, "Al#1": 0.37, "O#5": 0.03, "O#3": 0.02}, "moves_for_a_longest_of_1": {"Al#1": "-0.63 -0.23 -0.06", "O#2": "0.06 -0.01 0.01", "O#3": "0.06 0.01 -0.20", "O#4": "0.84 0.48 0.25", "O#5": "0.25 -0.07 -0.02", "O#6": "-0.03 0.05 -0.05"}, "changes_of_bonds_with_those_moves": {"Al#1–O#2": -0.16, "Al#1–O#3": 0.14, "Al#1–O#4": 1.65, "Al#1–O#5": -0.69}, "direction_of_Al#1's_move": "85° from the c axis", "isotopes_in_r²SCAN": [{"change": "¹⁸O in place of ¹⁶O at O#4", "wavenumber_cm⁻¹": 620, "shift_cm⁻¹": -14.8}], "by_method_cm⁻¹": {"r²SCAN": 635, "PBEsol": 601, "RPBE": 616}, "methods'_range_as_%_of_their_mean": 5.5}, {"r²SCAN_wavenumber_cm⁻¹": 603, "degeneracy": 1, "lies": "9% above the host's phonon bands", "shares_of_its_kinetic_energy": {"O#5": 0.37, "Al#1": 0.26, "O#4": 0.08, "O#3": 0.08, "O#2": 0.04}, "moves_for_a_longest_of_1": {"Al#1": "0.27 -0.28 -0.52", "O#2": "0.00 -0.26 0.18", "O#3": "-0.04 0.10 0.46", "O#4": "0.35 0.26 0.19", "O#5": "-0.85 0.49 0.20"}, "changes_of_bonds_with_those_moves": {"Al#1–O#2": 0.23, "Al#1–O#3": -1.01, "Al#1–O#4": 0.5, "Al#1–O#5": 1.37}, "direction_of_Al#1's_move": "37° from the c axis", "isotopes_in_r²SCAN": [{"change": "¹⁸O in place of ¹⁶O at O#5", "wavenumber_cm⁻¹": 589, "shift_cm⁻¹": -14.1}]}], "light_atoms_in_r²SCAN": [{"atom": "Al#1", "neighbours_Å": {"O#2": 1.804, "O#3": 1.811, "O#4": 1.814, "O#5": 1.821}, "principal_axes": [{"axis": "-0.48 0.61 -0.63", "force_constant_eV/Å²": 24.9, "own_wavenumber_cm⁻¹": 500, "quartiles_cm⁻¹": [310, 460, 660]}, {"axis": "-0.76 -0.64 -0.04", "force_constant_eV/Å²": 22.6, "own_wavenumber_cm⁻¹": 478, "quartiles_cm⁻¹": [250, 440, 640]}, {"axis": "0.43 -0.47 -0.77", "force_constant_eV/Å²": 19.5, "own_wavenumber_cm⁻¹": 444, "quartiles_cm⁻¹": [260, 430, 600]}]}], "bonds_by_method_Å": {"mean from Al#1 to O#2, O#3, O#4 and O#5": {"r²SCAN": 1.812, "PBEsol": 1.828, "RPBE": 1.825}}, "host_crystal": {"primitive_cell_Å": ["3.9352 0.0000 0.0000", "-1.9676 3.4080 0.0000", "0.0000 0.0000 6.1270"], "supercell_matrices": {"70 sites": [[2, -1, 0], [-1, -3, -1], [1, 3, -1]]}}, "run_times": ["r²SCAN relaxation, force constants and local modes, in VASP, in the small cell (69 atoms): 12,365 s on 16 vCPUs (Intel Xeon).", "another method's or cell's relaxation and displacements, in VASP, with no result: 6,755 s on 32 vCPUs (Intel Xeon).", "PBEsol relaxation and displacements, in VASP, in the small cell (69 atoms): 3,000 s on 16 vCPUs (Intel Xeon).", "RPBE relaxation and displacements, in VASP, in the small cell (69 atoms): 1,819 s on 16 vCPUs (Intel Xeon).", "r²SCAN single point at another spin, in VASP, in the small cell (69 atoms): 490 s on 16 vCPUs (AMD EPYC)."]}